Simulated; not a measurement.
{"material": "P6₃/mmc BN(0001) on R-3m CuAlO₂(01-12)", "family": "junctions of semiconductors and insulators", "design": {"substrate": "CuAlO2", "film": "BN", "fit": 1}, "method": "One abrupt interface between two stoichiometric slabs in vacuum, at 0 K, with the film strained to the substrate. Indices are on the axes of each space group's standard setting. Each crystal was relaxed beforehand in r²SCAN+rVV10 in VASP. The learned potential PET-MAD ranked its faces and endings, and with D3 chose the arrangement, and but for magnetic metals and some other magnets set the film's thinning and inner displacements and each slab's far face, which DFT holds as they are. r²SCAN+rVV10 in our DFT code (PAW, 480 eV, dipole correction) relaxed up to 6 Å on each side of the interface, and the same atoms of each slab alone, for up to three pairs of endings. The values are those of the pair with the highest work of separation less the cost of its two cuts, which is the potential's less what the bare slabs gain in DFT. Band edges are those of the unstrained bulk crystals in HSE06, plus any spin–orbit shift from r²SCAN in VASP, lined up by the atoms' potentials in each slab's middle, and followed to the interface along any field there.", "check_against_measurements": {"summary": "The valence offsets were compared with published measurements on 103 pairs, whatever face was measured, and the conduction offsets on 40, many of them derived from measured gaps. They were 0.91 and 0.93 eV off (root mean square). Half of the valence offsets were within 0.38 eV, but 19 missed by over 1 eV, and the worst by 3.9 eV. Sorted afterwards, those with a face that is said to be made neutral by a partly filled plane, or with a warning of a field, did no better than predicting no change, and those with a gap of over 6 eV were about 1.2 eV off. The work and the dipole are unchecked. About a fifth of the library was added after this comparison: most of its magnets, ordered alloys and semimetals, every crystal of over 24 atoms, and those with Pr, Nd or a noble gas.", "properties": {"valence offset": {"bar": "missed, with a mean error in a change of 0.92 eV, against a bar of 0.35 and 1.76 for predicting no change", "least_change_taken_as_resolved": "0.95 eV"}, "conduction offset": {"bar": "missed, with a mean error in a change of 0.70 eV, against a bar of 0.35 and 1.42 for predicting no change", "least_change_taken_as_resolved": "0.95 eV"}}}, "known_limit": "Our DFT code often warns that a k-mesh, which is shifted off Γ, lacks the crystal's symmetry. For 107 bulk crystals with that warning, the HSE06 gaps were within 0.1 eV of VASP's. Its effect on the slabs is untested.", "warnings": ["Nothing tests how far the two crystals would react in time, or whether this interface could be grown. Other faces, endings or oxygen contents can give very different values."], "substrate": {"formula": "CuAlO2", "space_group": "R-3m", "lattice_lengths_A": [2.834, 2.834, 16.945], "face": "(01-12)", "cells_in_the_ending": 1, "outer_planes_before_relaxing": "O, CuAl at 0.5 Å, O at 1.0 Å, O at 2.4 Å", "on_the_relaxed_bare_face": "each element's outermost atom lies at a depth of 0.0 Å for O, 0.5 Å for Cu and 0.6 Å for Al", "hse06_gap_eV": 3.5, "r2scan_rvv10_gap_without_spin_orbit_coupling_eV": 2.24, "spin_orbit_coupling_included": true, "bare_ionisation_energy_eV": 5.93, "bare_electron_affinity_eV": 2.43}, "film": {"formula": "BN", "space_group": "P6_3/mmc", "lattice_lengths_A": [2.502, 2.502, 6.471], "face": "(0001)", "cells_in_the_ending": 1, "outer_planes_before_relaxing": "BN, BN at 3.2 Å", "on_the_relaxed_bare_face": "each element's outermost atom lies at a depth of 0.0 Å for N and 0.0 Å for B", "note": "The lattice lengths are the unstrained crystal's, and the bare levels the strained film's.", "hse06_gap_eV": 5.52, "r2scan_rvv10_gap_without_spin_orbit_coupling_eV": 4.72, "spin_orbit_coupling_included": false, "bare_ionisation_energy_eV": 6.79, "bare_electron_affinity_eV": 1.27}, "fit": "12 cells of BN(0001) on 4 of CuAlO₂(01-12), with [5-1-40] along [20-2-1], in 66.7 Å² and 272 atoms; the film is strained by +4.2% and −1.7% in the plane and +0.7% along its normal", "values": {"valence_offset_eV": -1.13, "conduction_offset_eV": 0.89, "work_of_separation_J_per_m2": 0.4, "shortest_distance_across_A": 2.92, "interface_dipole_eV": -0.27, "alignment": "straddling (type I), with the lower conduction edge in CuAlO₂ and the higher valence edge in CuAlO₂"}, "standard_errors": {}, "definitions": {"valence_offset_eV": "The film's valence edge less the substrate's.", "conduction_offset_eV": "The film's conduction edge less the substrate's.", "work_of_separation_J_per_m2": "The energy to part the interface into two relaxed slabs, with the film still strained.", "shortest_distance_across_A": "The shortest distance between an atom of the substrate and one of the film.", "interface_dipole_eV": "How far joining raises the film's levels against the substrate's, from where a common vacuum level puts them."}, "search": ["the learned potential PET-MAD, with D3's dispersion, relaxed 32 placings, and has a work of separation of 0.39 J/m² for this one", "CuAlO₂ ends, before relaxing and in one cell of its face, in O, CuAl at 0.5 Å, O at 1.0 Å, O at 2.4 Å", "BN ends, before relaxing and in one cell of its face, in BN, BN at 3.2 Å"], "other_endings": [], "bonding": "shortest distance across 2.92 Å (B–O, the film's atom first); contacts within 1.17 times their covalent radii and 0.7 Å of both atoms' shortest: none", "structure": {"cell_A": [[2.834, 5.881, 0.0], [-8.503, 5.881, 0.0], [0.0, 0.0, 50.4]], "symbols": "O Cu Al O O Cu Al O O Cu Al O O Cu Al O O Cu Al O O Cu Al O O Cu Al O O Cu Al O O Cu Al O O Cu Al O O Cu Al O O Cu Al O O Cu Al O O Cu Al O O Cu Al O O Cu Al O O Cu Al O O Cu Al O O Cu Al O O Cu Al O O Cu Al O O Cu Al O O Cu Al O O Cu Al O O Cu Al O O Cu Al O O Cu Al O O Cu Al O O Cu Al O O Cu Al O O Cu Al O O Cu Al O B N B N B N B N B N B N B N B N B N B N B N B N B N B N B N B N B N B N B N B N B N B N B N B N B N B N B N B N B N B N B N B N B N B N B N B N B N B N B N B N B N B N B N B N B N B N B N B N B N B N B N B N B N B N B N B N B N B N B N B N B N B N B N B N B N B N B N B N B N B N B N B N", "substrate_atoms": 128, "positions_from_the_learned_potential_A": [[-4.25, 8.7, 6.67], [-4.25, 6.91, 7.16], [-5.67, 9.67, 7.23], [-7.09, 5.09, 7.58], [-5.67, 9.42, 9.07], [-5.67, 7.63, 9.54], [-4.25, 10.59, 9.51], [-5.67, 11.73, 10.02], [-4.25, 10.14, 11.36], [-4.25, 8.35, 11.87], [-5.67, 11.29, 11.87], [-4.25, 6.56, 12.39], [-5.67, 10.82, 13.71], [-5.67, 9.03, 14.23], [-4.25, 6.09, 14.23], [-5.67, 7.24, 14.75], [-7.09, 5.62, 16.07], [-4.25, 9.71, 16.59], [-5.67, 6.77, 16.59], [-4.25, 7.92, 17.11], [-5.67, 6.3, 18.43], [-5.67, 10.4, 18.95], [-4.25, 7.45, 18.95], [-5.67, 8.6, 19.46], [-4.25, 7.0, 20.81], [-7.09, 5.22, 21.28], [-5.67, 8.15, 21.31], [-4.25, 9.31, 21.76], [-5.67, 7.77, 23.25], [-5.67, 5.95, 23.68], [-4.26, 9.06, 23.58], [-5.67, 10.05, 24.15], [-1.42, 8.7, 6.67], [-1.42, 6.91, 7.16], [-2.83, 9.67, 7.23], [-4.25, 5.09, 7.58], [-2.84, 9.42, 9.07], [-2.83, 7.63, 9.54], [-4.25, 4.71, 9.51], [-5.67, 5.85, 10.02], [-4.25, 4.25, 11.36], [-1.42, 8.35, 11.87], [-5.67, 5.41, 11.87], [-1.42, 6.56, 12.39], [-5.67, 4.94, 13.71], [-2.83, 9.03, 14.23], [-1.42, 6.09, 14.23], [-2.83, 7.24, 14.75], [-4.25, 5.62, 16.07], [-4.25, 3.83, 16.59], [-2.83, 6.77, 16.59], [-1.42, 7.92, 17.11], [-2.83, 6.3, 18.43], [-5.67, 4.51, 18.95], [-1.42, 7.45, 18.95], [-2.83, 8.6, 19.46], [-1.42, 7.0, 20.81], [-4.25, 5.22, 21.28], [-2.83, 8.15, 21.31], [-4.25, 3.43, 21.76], [-2.83, 7.77, 23.24], [-2.84, 5.95, 23.68], [-4.25, 3.18, 23.58], [-5.67, 4.16, 24.15], [-7.09, 8.7, 6.67], [-7.09, 6.91, 7.16], [-0.0, 3.79, 7.23], [1.42, 5.09, 7.58], [-0.0, 3.54, 9.07], [0.0, 1.75, 9.54], [1.42, 4.71, 9.51], [-0.0, 5.85, 10.02], [1.42, 4.25, 11.36], [-7.09, 8.35, 11.87], [-0.0, 5.41, 11.87], [-7.09, 6.56, 12.39], [0.0, 4.94, 13.71], [-0.0, 3.15, 14.23], [-7.09, 6.09, 14.23], [0.0, 1.36, 14.75], [1.42, 5.62, 16.07], [1.42, 3.83, 16.59], [0.0, 0.89, 16.59], [-7.09, 7.92, 17.11], [0.0, 0.42, 18.43], [-0.0, 4.51, 18.95], [-7.09, 7.45, 18.95], [-0.0, 2.72, 19.46], [-7.09, 7.0, 20.81], [1.42, 5.23, 21.28], [-0.0, 2.27, 21.31], [1.42, 3.43, 21.76], [0.0, 1.89, 23.24], [-0.0, 0.07, 23.67], [1.42, 3.18, 23.59], [0.0, 4.16, 24.16], [-1.42, 2.82, 6.67], [-1.42, 1.03, 7.16], [-2.83, 3.79, 7.23], [-1.42, 5.09, 7.58], [-2.84, 3.54, 9.07], [0.0, 7.63, 9.54], [-1.42, 4.71, 9.51], [-2.83, 5.85, 10.02], [-1.42, 4.25, 11.36], [-1.42, 2.47, 11.87], [-2.83, 5.41, 11.87], [1.42, 6.56, 12.39], [-2.83, 4.94, 13.71], [-2.83, 3.15, 14.23], [1.42, 6.09, 14.23], [-0.0, 7.24, 14.75], [-1.42, 5.62, 16.07], [-1.42, 3.83, 16.59], [0.0, 6.77, 16.59], [-1.42, 2.04, 17.11], [-0.0, 6.3, 18.43], [-2.83, 4.51, 18.95], [-1.42, 1.57, 18.95], [-2.83, 2.72, 19.46], [-1.42, 1.12, 20.81], [-1.42, 5.22, 21.28], [-2.83, 2.27, 21.31], [-1.42, 3.44, 21.76], [-0.0, 7.77, 23.25], [0.0, 5.95, 23.69], [-1.42, 3.18, 23.59], [-2.84, 4.16, 24.15], [-5.03, 9.25, 43.73], [-5.91, 8.11, 43.73], [-5.88, 8.11, 40.37], [-5.0, 9.25, 40.37], [-5.02, 9.26, 36.98], [-5.9, 8.12, 36.98], [-5.9, 8.11, 33.73], [-5.02, 9.26, 33.73], [-5.02, 9.27, 30.35], [-5.9, 8.12, 30.35], [-5.85, 8.13, 26.96], [-4.97, 9.27, 27.0], [-7.63, 5.82, 43.73], [-5.67, 10.56, 43.73], [-5.64, 10.56, 40.37], [-7.6, 5.82, 40.37], [-7.62, 5.83, 36.98], [-5.67, 10.57, 36.98], [-5.66, 10.56, 33.73], [-7.62, 5.83, 33.73], [-7.62, 5.84, 30.35], [-5.67, 10.57, 30.35], [-5.62, 10.58, 26.96], [-7.58, 5.85, 26.96], [1.11, 2.39, 43.73], [0.23, 1.25, 43.73], [0.27, 1.25, 40.37], [1.14, 2.39, 40.37], [1.12, 2.4, 36.98], [0.24, 1.25, 36.98], [0.24, 1.25, 33.73], [1.12, 2.4, 33.73], [1.12, 2.4, 30.35], [0.24, 1.26, 30.35], [0.28, 1.27, 26.92], [1.16, 2.42, 26.9], [1.35, 4.84, 43.73], [0.47, 3.7, 43.73], [0.5, 3.7, 40.37], [1.38, 4.84, 40.37], [1.35, 4.85, 36.98], [0.48, 3.7, 36.98], [0.48, 3.7, 33.73], [1.36, 4.85, 33.73], [1.35, 4.86, 30.35], [0.48, 3.71, 30.35], [0.51, 3.73, 26.95], [1.4, 4.87, 26.97], [-1.25, 1.41, 43.73], [0.7, 6.15, 43.73], [0.74, 6.15, 40.37], [-1.22, 1.41, 40.37], [-1.24, 1.42, 36.98], [0.71, 6.16, 36.98], [0.72, 6.15, 33.73], [-1.24, 1.42, 33.73], [-1.24, 1.42, 30.35], [0.71, 6.16, 30.35], [0.75, 6.17, 26.94], [-1.2, 1.44, 26.92], [-1.02, 3.86, 43.73], [-1.89, 2.72, 43.73], [-1.86, 2.72, 40.37], [-0.98, 3.86, 40.37], [-1.01, 3.87, 36.98], [-1.89, 2.72, 36.98], [-1.88, 2.72, 33.73], [-1.0, 3.87, 33.73], [-1.01, 3.88, 30.35], [-1.89, 2.73, 30.36], [-1.85, 2.74, 26.98], [-0.97, 3.88, 27.01], [-0.78, 6.31, 43.73], [-1.66, 5.17, 43.73], [-1.62, 5.17, 40.37], [-0.75, 6.31, 40.37], [-0.77, 6.32, 36.98], [-1.65, 5.18, 36.98], [-1.65, 5.17, 33.73], [-0.77, 6.32, 33.73], [-0.77, 6.33, 30.35], [-1.65, 5.18, 30.35], [-1.61, 5.19, 26.99], [-0.73, 6.33, 26.96], [-3.38, 2.88, 43.73], [-1.42, 7.62, 43.73], [-1.39, 7.62, 40.37], [-3.34, 2.88, 40.37], [-3.37, 2.89, 36.98], [-1.41, 7.63, 36.98], [-1.41, 7.62, 33.73], [-3.37, 2.89, 33.73], [-3.37, 2.9, 30.35], [-1.41, 7.63, 30.35], [-1.37, 7.64, 26.98], [-3.33, 2.91, 27.0], [-3.14, 5.33, 43.73], [-4.02, 4.19, 43.73], [-3.99, 4.19, 40.37], [-3.11, 5.33, 40.37], [-3.13, 5.34, 36.98], [-4.01, 4.19, 36.98], [-4.01, 4.19, 33.73], [-3.13, 5.34, 33.73], [-3.13, 5.35, 30.35], [-4.01, 4.2, 30.35], [-3.97, 4.21, 27.04], [-3.09, 5.36, 27.03], [-2.9, 7.78, 43.73], [-3.78, 6.64, 43.73], [-3.75, 6.64, 40.37], [-2.87, 7.78, 40.37], [-2.9, 7.79, 36.98], [-3.78, 6.65, 36.98], [-3.77, 6.64, 33.73], [-2.89, 7.79, 33.73], [-2.9, 7.8, 30.35], [-3.78, 6.65, 30.35], [-3.73, 6.66, 26.99], [-2.85, 7.81, 26.98], [-5.5, 4.35, 43.73], [-3.55, 9.09, 43.73], [-3.51, 9.09, 40.37], [-5.47, 4.35, 40.37], [-5.5, 4.36, 36.98], [-3.54, 9.1, 36.98], [-3.54, 9.09, 33.73], [-5.49, 4.36, 33.73], [-5.5, 4.37, 30.35], [-3.54, 9.1, 30.35], [-3.49, 9.12, 27.02], [-5.45, 4.38, 27.08], [-5.27, 6.8, 43.73], [-6.15, 5.66, 43.73], [-6.11, 5.66, 40.37], [-5.23, 6.8, 40.37], [-5.26, 6.81, 36.98], [-6.14, 5.67, 36.98], [-6.13, 5.66, 33.73], [-5.25, 6.81, 33.73], [-5.26, 6.82, 30.35], [-6.14, 5.67, 30.35], [-6.09, 5.68, 26.99], [-5.22, 6.83, 26.96]], "relaxed_positions_A": [[-4.25, 8.7, 6.67], [-4.25, 6.91, 7.16], [-5.67, 9.67, 7.23], [-7.09, 5.09, 7.58], [-5.67, 9.42, 9.07], [-5.67, 7.63, 9.54], [-4.25, 10.59, 9.51], [-5.67, 11.73, 10.02], [-4.25, 10.14, 11.36], [-4.25, 8.35, 11.87], [-5.67, 11.29, 11.87], [-4.25, 6.56, 12.39], [-5.67, 10.82, 13.71], [-5.67, 9.03, 14.23], [-4.25, 6.09, 14.23], [-5.67, 7.24, 14.75], [-7.09, 5.62, 16.07], [-4.25, 9.71, 16.59], [-5.67, 6.77, 16.59], [-4.25, 7.92, 17.11], [-5.67, 6.3, 18.43], [-5.67, 10.4, 18.95], [-4.25, 7.45, 18.95], [-5.67, 8.6, 19.46], [-4.26, 7.0, 20.81], [-7.09, 5.22, 21.28], [-5.67, 8.14, 21.31], [-4.25, 9.31, 21.76], [-5.67, 7.76, 23.24], [-5.67, 5.94, 23.66], [-4.25, 9.05, 23.58], [-5.67, 10.04, 24.14], [-1.42, 8.7, 6.67], [-1.42, 6.91, 7.16], [-2.83, 9.67, 7.23], [-4.25, 5.09, 7.58], [-2.84, 9.42, 9.07], [-2.83, 7.63, 9.54], [-4.25, 4.71, 9.51], [-5.67, 5.85, 10.02], [-4.25, 4.25, 11.36], [-1.42, 8.35, 11.87], [-5.67, 5.41, 11.87], [-1.42, 6.56, 12.39], [-5.67, 4.94, 13.71], [-2.83, 9.03, 14.23], [-1.42, 6.09, 14.23], [-2.83, 7.24, 14.75], [-4.25, 5.62, 16.07], [-4.25, 3.83, 16.59], [-2.83, 6.77, 16.59], [-1.42, 7.92, 17.11], [-2.83, 6.3, 18.43], [-5.67, 4.51, 18.95], [-1.42, 7.45, 18.95], [-2.83, 8.61, 19.46], [-1.42, 7.0, 20.81], [-4.25, 5.22, 21.28], [-2.84, 8.14, 21.31], [-4.25, 3.43, 21.76], [-2.83, 7.76, 23.24], [-2.83, 5.94, 23.66], [-4.25, 3.17, 23.58], [-5.67, 4.15, 24.13], [-7.09, 8.7, 6.67], [-7.09, 6.91, 7.16], [-0.0, 3.79, 7.23], [1.42, 5.09, 7.58], [-0.0, 3.54, 9.07], [0.0, 1.75, 9.54], [1.42, 4.71, 9.51], [-0.0, 5.85, 10.02], [1.42, 4.25, 11.36], [-7.09, 8.35, 11.87], [0.0, 5.41, 11.87], [-7.09, 6.56, 12.39], [0.0, 4.94, 13.71], [0.0, 3.15, 14.23], [-7.09, 6.09, 14.23], [0.0, 1.36, 14.75], [1.42, 5.62, 16.07], [1.42, 3.83, 16.59], [0.0, 0.89, 16.59], [-7.09, 7.92, 17.11], [0.0, 0.42, 18.43], [0.0, 4.51, 18.95], [-7.09, 7.45, 18.95], [0.0, 2.72, 19.46], [-7.09, 7.0, 20.81], [1.42, 5.22, 21.28], [-0.0, 2.26, 21.31], [1.42, 3.43, 21.76], [-0.0, 1.88, 23.24], [-0.0, 0.06, 23.65], [1.42, 3.17, 23.59], [0.0, 4.15, 24.14], [-1.42, 2.82, 6.67], [-1.42, 1.03, 7.16], [-2.83, 3.79, 7.23], [-1.42, 5.09, 7.58], [-2.84, 3.54, 9.07], [0.0, 7.63, 9.54], [-1.42, 4.71, 9.51], [-2.83, 5.85, 10.02], [-1.42, 4.25, 11.36], [-1.42, 2.47, 11.87], [-2.83, 5.41, 11.87], [1.42, 6.56, 12.39], [-2.83, 4.94, 13.71], [-2.83, 3.15, 14.23], [1.42, 6.09, 14.23], [0.0, 7.24, 14.75], [-1.42, 5.62, 16.07], [-1.42, 3.83, 16.59], [0.0, 6.77, 16.59], [-1.42, 2.04, 17.11], [0.0, 6.3, 18.43], [-2.83, 4.51, 18.95], [-1.42, 1.57, 18.95], [-2.83, 2.72, 19.46], [-1.42, 1.12, 20.81], [-1.42, 5.22, 21.28], [-2.83, 2.26, 21.31], [-1.42, 3.43, 21.76], [-0.0, 7.76, 23.24], [0.0, 5.94, 23.66], [-1.42, 3.18, 23.58], [-2.83, 4.16, 24.13], [-4.96, 9.27, 43.55], [-5.84, 8.13, 43.55], [-5.8, 8.13, 40.19], [-4.93, 9.27, 40.19], [-4.95, 9.28, 36.8], [-5.83, 8.14, 36.8], [-5.83, 8.13, 33.54], [-4.95, 9.28, 33.54], [-5.04, 9.25, 30.3], [-5.92, 8.11, 30.29], [-5.84, 8.15, 26.99], [-4.96, 9.29, 27.03], [-7.56, 5.84, 43.55], [-5.6, 10.58, 43.55], [-5.57, 10.58, 40.19], [-7.52, 5.84, 40.19], [-7.55, 5.85, 36.8], [-5.59, 10.59, 36.8], [-5.59, 10.58, 33.54], [-7.54, 5.85, 33.54], [-7.63, 5.82, 30.29], [-5.68, 10.56, 30.3], [-5.61, 10.59, 27.0], [-7.56, 5.86, 26.99], [1.18, 2.41, 43.55], [0.3, 1.27, 43.55], [0.34, 1.27, 40.19], [1.22, 2.41, 40.19], [1.19, 2.42, 36.8], [0.31, 1.27, 36.8], [0.32, 1.27, 33.54], [1.19, 2.42, 33.54], [1.1, 2.39, 30.29], [0.23, 1.25, 30.29], [0.3, 1.28, 26.96], [1.18, 2.43, 26.93], [1.42, 4.86, 43.55], [0.54, 3.72, 43.55], [0.57, 3.72, 40.19], [1.45, 4.86, 40.19], [1.43, 4.87, 36.8], [0.55, 3.73, 36.8], [0.55, 3.72, 33.54], [1.43, 4.87, 33.54], [1.34, 4.84, 30.29], [0.46, 3.7, 30.29], [0.53, 3.74, 26.99], [1.41, 4.88, 27.02], [-1.18, 1.43, 43.55], [0.78, 6.17, 43.55], [0.81, 6.17, 40.19], [-1.15, 1.43, 40.19], [-1.17, 1.44, 36.8], [0.78, 6.18, 36.8], [0.79, 6.17, 33.54], [-1.17, 1.44, 33.54], [-1.26, 1.41, 30.29], [0.7, 6.15, 30.29], [0.77, 6.18, 26.98], [-1.19, 1.46, 26.95], [-0.94, 3.88, 43.55], [-1.82, 2.74, 43.55], [-1.79, 2.74, 40.19], [-0.91, 3.88, 40.19], [-0.94, 3.89, 36.8], [-1.81, 2.75, 36.8], [-1.81, 2.74, 33.54], [-0.93, 3.89, 33.54], [-1.02, 3.87, 30.3], [-1.9, 2.72, 30.3], [-1.83, 2.76, 27.02], [-0.95, 3.91, 27.05], [-0.71, 6.33, 43.55], [-1.59, 5.19, 43.55], [-1.55, 5.19, 40.19], [-0.67, 6.33, 40.19], [-0.7, 6.34, 36.8], [-1.58, 5.2, 36.8], [-1.57, 5.19, 33.54], [-0.7, 6.34, 33.54], [-0.78, 6.31, 30.29], [-1.67, 5.17, 30.3], [-1.59, 5.21, 27.03], [-0.71, 6.35, 27.0], [-3.3, 2.9, 43.55], [-1.35, 7.64, 43.55], [-1.32, 7.64, 40.19], [-3.27, 2.9, 40.19], [-3.3, 2.91, 36.8], [-1.34, 7.65, 36.8], [-1.34, 7.64, 33.54], [-3.29, 2.91, 33.54], [-3.38, 2.88, 30.3], [-1.43, 7.62, 30.3], [-1.35, 7.66, 27.02], [-3.31, 2.93, 27.04], [-3.07, 5.35, 43.55], [-3.95, 4.21, 43.55], [-3.91, 4.21, 40.19], [-3.04, 5.35, 40.19], [-3.06, 5.36, 36.8], [-3.94, 4.22, 36.8], [-3.94, 4.21, 33.54], [-3.06, 5.36, 33.54], [-3.15, 5.34, 30.3], [-4.02, 4.19, 30.3], [-3.95, 4.24, 27.07], [-3.07, 5.38, 27.07], [-2.83, 7.8, 43.55], [-3.71, 6.66, 43.55], [-3.68, 6.66, 40.19], [-2.8, 7.8, 40.19], [-2.83, 7.81, 36.8], [-3.7, 6.67, 36.8], [-3.7, 6.66, 33.54], [-2.82, 7.81, 33.54], [-2.91, 7.78, 30.3], [-3.79, 6.64, 30.3], [-3.71, 6.68, 27.02], [-2.84, 7.83, 27.0], [-5.43, 4.37, 43.55], [-3.47, 9.11, 43.55], [-3.44, 9.11, 40.19], [-5.4, 4.37, 40.19], [-5.42, 4.38, 36.8], [-3.47, 9.12, 36.8], [-3.46, 9.11, 33.54], [-5.42, 4.38, 33.54], [-5.51, 4.35, 30.3], [-3.55, 9.09, 30.3], [-3.48, 9.13, 27.06], [-5.43, 4.39, 27.11], [-5.19, 6.82, 43.55], [-6.07, 5.68, 43.55], [-6.04, 5.68, 40.19], [-5.16, 6.82, 40.19], [-5.19, 6.83, 36.8], [-6.07, 5.69, 36.8], [-6.06, 5.68, 33.54], [-5.18, 6.83, 33.54], [-5.28, 6.81, 30.3], [-6.15, 5.66, 30.3], [-6.08, 5.69, 27.03], [-5.2, 6.84, 26.99]], "largest_force_eV_per_A": 0.177}, "run_times": ["structure search with the learned potential PET-MAD and D3 (272 atoms): 1,124 s on 16 vCPUs (AMD EPYC).", "r²SCAN+rVV10 potentials and edges of a bulk crystal in our DFT code, 2 runs (4 atoms): 3 to 5 s each on 16 vCPUs (AMD EPYC).", "HSE06 band edges of a bulk crystal in our DFT code, 2 runs (4 atoms): 4 to 6 s each on 16 vCPUs (AMD EPYC).", "r²SCAN+rVV10 relaxation of a slab in our DFT code, 3 runs (128 to 272 atoms): 64 to 1,206 s each on 16 vCPUs (Intel Xeon).", "r²SCAN+rVV10 single point of a slab in our DFT code, 3 runs (128 to 272 atoms): 31 to 311 s each on 16 vCPUs (AMD EPYC, Intel Xeon)."]}